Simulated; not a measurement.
{"formula": "Sc2Ag4Zn5", "space_group": "Fmmm", "property": "Bader charges", "method": {"name": "r²SCAN, with Bader's analysis of the density", "program": "our DFT code", "known_error": "In our tests on over 100 crystals, our DFT code's and VASP's mean charges of an element differed by 0.01 e in the median, and by about 0.3 e at most, in perchlorates, where our DFT code's match a calculation with all the electrons."}, "notes": ["Sites are numbered by element in the order of the structure's list, and are given only where an element's atoms differ by 0.05 e or more.", "A Bader charge is not an oxidation state: in a salt it's usually smaller, and in an alloy it also counts how the atoms share the space.", "Our own script averages the atoms' charges, and gives any maximum of the density on a bond between two like atoms of a non-metal or metalloid to those atoms.", "Electrons between the atoms, as in an electride, count as an atom's unless the density has a maximum there."], "caution": "The crystal's structure or ground state is in some doubt; see the notes after the results.", "structure": {"cell": {"a": 5.172, "b": 8.694, "c": 17.648}, "sites": [["Sc", "8i", 0, 0, 0.3999], ["Ag", "16m", 0, 0.1639, 0.1301], ["Zn", "4a", 0, 0, 0], ["Zn", "8e", 0.25, 0.25, 0], ["Zn", "8f", 0.25, 0.25, 0.25]], "relaxed_in": "r²SCAN", "starting_structure": "a guess, made by putting other elements into a known structure and scaling its cell"}, "values": {"mean_charges_e": {"Sc": 1.58, "Ag": -0.66, "Zn": -0.1}, "charges_of_unlike_sites_e": {"Zn1": -0.22, "Zn2": -0.29, "Zn3": 0.15}, "mean_basin_volumes_Å3": {"Sc": 12.9, "Ag": 22.0, "Zn": 16.9}}, "ground_state": {"method": "r²SCAN", "program": "our DFT code", "energy_above_hull_meV_per_atom": 94, "magnetic_order": "none"}, "notes_on_the_results": {"notes": ["The remaining notes are on the crystal's structure and ground state.", "The crystal's relaxation moved far from the starting structure."]}, "run_times": {"this_property": ["Our DFT code, r²SCAN single point with Bader charges (11 atoms, 448 k-points): 44 s on 4 vCPUs (AMD EPYC)."]}}